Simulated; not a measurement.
{"formula": "Sr3In2Ge3O12", "space_group": "Ia-3d", "property": "lattice thermal conductivity", "of": {"temperature_K": 600}, "method": {"name": "the phonons' Boltzmann equation with three-phonon, four-phonon and isotope scattering, and wave-like tunnelling between branches, on forces from r²SCAN", "program": "The DFT code, phono3py 4.13 and FourPhonon 1.3, with our own scripts for the force constants", "known_error": "In our test of r²SCAN near 300 K on 44 crystals that are bonded in three dimensions, it lay typically 13% above single crystals' measured values and 50% above polycrystals', and one in ten was off by a factor of 2."}, "notes": ["The crystal is taken as perfectly ordered, and any mixing of its elements on one kind of site, as in a solid solution, would usually lower the conductivity, and greatly if their masses differ widely.", "The conductivity is a mean over directions, for the perfect lattice as it is at 0 K, whether or not that survives to this temperature.", "The force constants were fitted to the forces in 18 randomly displaced supercells, with Born charges found by perturbation theory with r²SCAN.", "The strongest bonds set the cubic forces' share, which says little of a loosely held atom.", "The carriers' medians are weighted by the heat that each mode carries, and that of the free path needn't be the product of the other two. These medians follow whichever modes still carry the heat, so more scattering can raise them.", "Branches are counted from the lowest at each wavevector.", "The phonons' mesh has 125 wavevectors, and a listed mode's share of the heat is that of all its equivalent wavevectors together. The modes nearest Γ also stand for the longer waves that the mesh misses, so their shares, and those of the lowest frequencies, depend on the mesh.", "Tunnelling between branches is in the conductivity, and is left out of the shares of the heat and of the medians.", "Wavevectors q are in the reciprocal axes of the conventional cell.", "The remaining notes are on the crystal's structure and ground state.", "The gap in r²SCAN is typically 20 to 30% too narrow, by our tests."], "values": {"conductivity_W_per_m_K": 3.4, "isotopically_pure_conductivity_W_per_m_K": 3.6, "conductivity_in_100_nm_grains_W_per_m_K": 2.7, "frequency_below_which_heat_is_carried_in_100_nm_grains_cm-1": {"50%": 64, "90%": 176}, "percent_of_heat_by_the_lowest_three_branches_in_100_nm_grains": 59, "lattice_thermal_diffusivity_mm2_per_s": 1.2, "isochoric_heat_capacity_MJ_per_m3_K": 2.86, "heat_carriers": {"median_free_path_nm": 34, "median_speed_km_per_s": 3.0, "median_lifetime_ps": 9.4, "percent_of_heat_capacity_that_carries_half_the_heat": 0.41}, "frequency_below_which_heat_is_carried_cm-1": {"50%": 45, "90%": 155}, "percent_of_heat_by_frequency_cm-1": {"0 to 25": 14, "25 to 50": 39, "50 to 75": 20, "75 to 100": 11, "100 to 125": 3, "125 to 150": 4, "150 to 175": 4, "175 to 200": 1, "200 to 225": 1, "225 to 250": 2, "over 250": 3}, "percent_of_heat_by_branch": {"1": 29, "2": 22, "3": 19, "4": 2, "5": 3, "6": 1, "7 to 240": 23}, "modes_that_carry_the_most_heat": [{"branch": 1, "at": "q = (1/5, 1/5, 0)", "equivalent_wavevectors": 12, "frequency_cm-1": 23, "speed_km_per_s": 3.0, "lifetime_ps": 52, "percent_of_heat": 13.6}, {"branch": 3, "at": "q = (1/5, 1/5, 0)", "equivalent_wavevectors": 12, "frequency_cm-1": 44, "speed_km_per_s": 5.9, "lifetime_ps": 9.5, "percent_of_heat": 9.2}, {"branch": 2, "at": "q = (1/5, 1/5, 0)", "equivalent_wavevectors": 12, "frequency_cm-1": 26, "speed_km_per_s": 3.6, "lifetime_ps": 23, "percent_of_heat": 8.1}, {"branch": 1, "at": "q = (2/5, 1/5, 1/5)", "equivalent_wavevectors": 24, "frequency_cm-1": 41, "speed_km_per_s": 3.1, "lifetime_ps": 14, "percent_of_heat": 5.5}, {"branch": 3, "at": "q = (2/5, 1/5, 1/5)", "equivalent_wavevectors": 24, "frequency_cm-1": 74, "speed_km_per_s": 4.7, "lifetime_ps": 5.7, "percent_of_heat": 5.3}, {"branch": 2, "at": "q = (2/5, 1/5, 1/5)", "equivalent_wavevectors": 24, "frequency_cm-1": 43, "speed_km_per_s": 3.3, "lifetime_ps": 11, "percent_of_heat": 5.1}, {"branch": 2, "at": "q = (3/5, 1/5, 0)", "equivalent_wavevectors": 24, "frequency_cm-1": 52, "speed_km_per_s": 3.1, "lifetime_ps": 9.3, "percent_of_heat": 3.3}, {"branch": 1, "at": "q = (3/5, 1/5, 0)", "equivalent_wavevectors": 24, "frequency_cm-1": 49, "speed_km_per_s": 2.7, "lifetime_ps": 12, "percent_of_heat": 3.2}], "heat_capacity_weighted_anharmonic_linewidth_percent_of_frequency": 3.1, "cubic_forces_at_classical_thermal_displacements_percent_of_harmonic": 22, "four_phonon_percent_of_heat_carrying_phonons_scattering": 7, "tunnelling_percent_of_conductivity": 31}, "structure": {"cell": {"a": 12.9}, "sites": [["Sr", "24c", 0.125, 0, 0.25], ["In", "16a", 0, 0, 0], ["Ge", "24d", 0.375, 0, 0.25], ["O", "96h", 0.0386, 0.0508, 0.656]], "relaxed_in": "r²SCAN", "starting_structure": "a guess, made by putting other elements into another crystal's structure, and relaxing or resizing it with learned potentials"}, "ground_state": {"method": "r²SCAN", "program": "dft", "energy_above_hull_meV_per_atom": 0, "magnetic_order": "none"}, "notes_on_the_results": {"notes": ["The conductivity would be 5% higher without four-phonon scattering, and 1% higher in the relaxation-time approximation.", "Our own correction for the longest sound waves, which phono3py's mesh samples poorly, gives 12% of the conductivity.", "The grains' walls are taken to scatter every phonon. The conductivity in grains includes 1.1 W/(m K) of tunnelling, which was calculated again with the walls' scattering added to the modes' widths.", "Tunnelling isn't calculated again for the mean values without four-phonon scattering and with one isotope of each element, but is held at 1.1 W/(m K).", "By the fitted force constants, the lowest optical mode at Γ is 83 cm⁻¹, with 45% of its kinetic energy on Sr and 38% on In; and the lowest mode of the waves that double the cell, at N, is 54 cm⁻¹, moving the atoms mostly across the wavevector, with 32% of its kinetic energy on Sr, 28% on In, 21% on Ge and 18% on O. A mode can be low because its atoms are heavy, so these shares needn't show which atom is held most loosely.", "A separate calculation of its harmonic spectrum, by frozen waves, found no imaginary mode at its own wavevectors."]}, "run_times": {"this_property": ["Drawing of randomly displaced supercells: 7 s on 4 vCPUs (Intel Xeon).", "r²SCAN single point, 22 runs: from 40 s (400 atoms, 1 k-point) to 4.5 min (400 atoms, 2 k-points) on 16 vCPUs, summing to 40 min.", "r²SCAN DFPT permittivity and Born charges with their ground state (80 atoms, 2×2×2 k-mesh, further k-points of its own for the field's response): 2.0 min on 16 vCPUs (Intel Xeon).", "phono3py and FourPhonon, phonon Boltzmann transport with three-phonon scattering and randomly sampled four-phonon processes, after a fit of force constants to given forces (80 atoms, 125 three-phonon q-points): 16 min on 32 vCPUs (AMD EPYC).", "Together these used 20 vCPU-hours."]}}